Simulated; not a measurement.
{"material": "NbIr", "structure_type": "space group Pmma", "space_group": "Pmma (51)", "method": "Plane-wave PAW DFT, on a perfect, fully ordered crystal. r²SCAN, PBEsol and RPBE each relaxed it at 0 K within its space group, and searched its primitive cell for a lower electronic or magnetic state. Each keeps its own lattice. The main method is r²SCAN, whose lattice and moments any further method takes, with no such search. Spin–orbit coupling is left out unless it's named. The values are thermal means at 295 K over the interpolated bands' Fermi surface, of both spins. ρλ is the resistivity times the mean free path if every state has the same path, and at equal specularity and reflection a lower one usually means that walls and grain boundaries cost less. Its mean is that of the mean conductivity. The ballistic conductance is per area of the named plane. Sheets are counted in the double-zone scheme where the space group sticks bands together. A separate HSE06 run did search for a lower state, and the doubts give its result. These values have no lab check of their own.", "conventional_cell_by_method": {"r²SCAN": {"a_A": 13.7523, "b_A": 2.8576, "c_A": 4.8453}, "PBEsol": {"a_A": 13.6677, "b_A": 2.8376, "c_A": 4.8199}, "RPBE": {"a_A": 13.8766, "b_A": 2.8834, "c_A": 4.8897}}, "primitive_cell_in_r²SCAN": {"vectors_A": [[13.7523, 0.0, 0.0], [0.0, 2.8576, 0.0], [0.0, 0.0, 4.8453]], "fractional_sites": [["Nb", 0.25, 0.0, 0.0454], ["Nb", 0.75, 0.0, 0.9546], ["Nb", 0.0851, 0.0, 0.6703], ["Nb", 0.4149, 0.0, 0.6703], ["Nb", 0.9149, 0.0, 0.3297], ["Nb", 0.5851, 0.0, 0.3297], ["Ir", 0.25, 0.5, 0.5357], ["Ir", 0.75, 0.5, 0.4643], ["Ir", 0.0826, 0.5, 0.173], ["Ir", 0.4174, 0.5, 0.173], ["Ir", 0.9174, 0.5, 0.827], ["Ir", 0.5826, 0.5, 0.827]]}, "doubts": ["Some of these results are doubtful; see the notes after them."], "by_method": {"r²SCAN": {"rho_lambda_1e-16_ohm_m2": {"along a": 10.8, "along b": 6.63, "along c": 8.53, "mean": 8.33}, "ballistic_conductance_1e15_S_m2": {"(001)": 0.814, "(100)": 0.697, "(010)": 0.956, "(110)": 0.966, "(101)": 0.823, "(011)": 0.995, "(111)": 0.996, "mean over all planes": 0.901}, "area_of_both_spins_per_A2": 36.7, "mean_speed_1e5_m_s": 5.4, "states_per_eV_and_atom": 0.749}, "PBEsol": {"rho_lambda_1e-16_ohm_m2": {"along a": 10.6, "along b": 6.52, "along c": 8.11, "mean": 8.1}, "ballistic_conductance_1e15_S_m2": {"(001)": 0.85, "(100)": 0.716, "(010)": 0.979, "(110)": 0.985, "(101)": 0.858, "(011)": 1.02, "(111)": 1.02, "mean over all planes": 0.926}, "area_of_both_spins_per_A2": 37.8, "mean_speed_1e5_m_s": 5.32, "states_per_eV_and_atom": 0.774}, "RPBE": {"rho_lambda_1e-16_ohm_m2": {"along a": 11.0, "along b": 6.72, "along c": 8.6, "mean": 8.43}, "ballistic_conductance_1e15_S_m2": {"(001)": 0.805, "(100)": 0.688, "(010)": 0.944, "(110)": 0.952, "(101)": 0.814, "(011)": 0.983, "(111)": 0.984, "mean over all planes": 0.889}, "area_of_both_spins_per_A2": 36.3, "mean_speed_1e5_m_s": 5.04, "states_per_eV_and_atom": 0.818}, "r²SCAN with spin–orbit coupling": {"rho_lambda_1e-16_ohm_m2": {"along a": 12.2, "along b": 6.68, "along c": 8.87, "mean": 8.7}, "ballistic_conductance_1e15_S_m2": {"(001)": 0.782, "(100)": 0.628, "(010)": 0.949, "(110)": 0.951, "(101)": 0.786, "(011)": 0.972, "(111)": 0.969, "mean over all planes": 0.862}, "area_of_both_spins_per_A2": 35.1, "mean_speed_1e5_m_s": 4.9, "states_per_eV_and_atom": 0.794}, "LAK": {"rho_lambda_1e-16_ohm_m2": {"along a": 11.0, "along b": 6.62, "along c": 8.89, "mean": 8.46}, "ballistic_conductance_1e15_S_m2": {"(001)": 0.785, "(100)": 0.682, "(010)": 0.952, "(110)": 0.962, "(101)": 0.797, "(011)": 0.984, "(111)": 0.985, "mean over all planes": 0.887}, "area_of_both_spins_per_A2": 36.2, "mean_speed_1e5_m_s": 5.37, "states_per_eV_and_atom": 0.743}, "TASK": {"rho_lambda_1e-16_ohm_m2": {"along a": 11.0, "along b": 6.59, "along c": 8.38, "mean": 8.28}, "ballistic_conductance_1e15_S_m2": {"(001)": 0.825, "(100)": 0.694, "(010)": 0.962, "(110)": 0.97, "(101)": 0.832, "(011)": 1.0, "(111)": 1.0, "mean over all planes": 0.906}, "area_of_both_spins_per_A2": 36.9, "mean_speed_1e5_m_s": 5.69, "states_per_eV_and_atom": 0.717}, "HSE06": {"rho_lambda_1e-16_ohm_m2": {"along a": 11.3, "along b": 6.68, "along c": 9.02, "mean": 8.59}, "ballistic_conductance_1e15_S_m2": {"(001)": 0.773, "(100)": 0.661, "(010)": 0.941, "(110)": 0.95, "(101)": 0.782, "(011)": 0.972, "(111)": 0.972, "mean over all planes": 0.873}, "area_of_both_spins_per_A2": 35.6, "mean_speed_1e5_m_s": 6.13, "states_per_eV_and_atom": 0.632}}, "mean_rho_lambda": {"range_across_methods_as_percent_of_their_mean": 7.2, "over_copper's_in_the_same_functional": {"r²SCAN": 1.27, "PBEsol": 1.24, "RPBE": 1.22, "r²SCAN with spin–orbit coupling": 1.32, "LAK": 1.28, "TASK": 1.26, "HSE06": 1.3}}, "sheets_in_r²SCAN_at_0_K_with_at_least_1_percent_of_the_area": [{"copies": 1, "form": "open", "percent_of_the_area": 30.0, "mean_speed_1e5_m_s": 4.67}, {"copies": 1, "form": "open", "percent_of_the_area": 16.0, "mean_speed_1e5_m_s": 4.76}, {"copies": 1, "form": "open", "percent_of_the_area": 14.0, "mean_speed_1e5_m_s": 6.76}, {"copies": 1, "form": "open", "percent_of_the_area": 13.0, "mean_speed_1e5_m_s": 5.01}, {"copies": 1, "form": "open", "percent_of_the_area": 9.2, "mean_speed_1e5_m_s": 5.35}, {"copies": 1, "form": "closed, around electrons", "percent_of_the_area": 5.6, "mean_speed_1e5_m_s": 5.58}, {"copies": 1, "form": "closed, around holes", "percent_of_the_area": 5.5, "mean_speed_1e5_m_s": 6.98}, {"copies": 1, "form": "closed, around holes", "percent_of_the_area": 3.6, "mean_speed_1e5_m_s": 6.99}, {"copies": 1, "form": "closed, around holes", "percent_of_the_area": 1.2, "mean_speed_1e5_m_s": 6.45}], "percent_of_the_projected_states_within_0.1_eV_of_the_Fermi_level_in_r²SCAN": {"Nb s": 4, "Nb p": 2, "Nb d": 61, "Ir s": 2, "Ir p": 4, "Ir d": 27}, "notes_on_the_results": {"doubts": ["In r²SCAN and r²SCAN with spin–orbit coupling the program warned that its phonons hadn't converged with their meshes.", "Its lattice has imaginary harmonic phonons at 295 K in r²SCAN, PBEsol, RPBE and r²SCAN with spin–orbit coupling, of up to 8.8i meV. Whether the real crystal keeps this structure wasn't calculated.", "In HSE06 the program warned of a possible lower state, with a gap or unpaired spins, though true metals can get that warning too. A search of the primitive cell found none."]}, "run_times": ["r²SCAN relaxation of the crystal, with a search for lower electronic states, in the DFT code (12 atoms): 1,008 s on 32 vCPUs (Intel Xeon).", "PBEsol relaxation of the crystal, with a search for lower electronic states, in the DFT code (12 atoms): 155 s on 32 vCPUs (Intel Xeon).", "RPBE relaxation of the crystal, with a search for lower electronic states, in the DFT code (12 atoms): 420 s on 32 vCPUs (Intel Xeon).", "r²SCAN Fermi surface, in the DFT code (12 atoms): 113 s on 16 vCPUs (AMD EPYC 9755).", "PBEsol Fermi surface, in the DFT code (12 atoms): 27 s on 16 vCPUs (AMD EPYC).", "RPBE Fermi surface, in the DFT code (12 atoms): 32 s on 16 vCPUs (Intel Xeon).", "r²SCAN with spin–orbit coupling Fermi surface, in the DFT code (12 atoms): 151 s on 16 vCPUs (AMD EPYC).", "LAK Fermi surface, in the DFT code (12 atoms): 62 s on 16 vCPUs (Intel Xeon).", "TASK Fermi surface, in the DFT code (12 atoms): 49 s on 16 vCPUs (AMD EPYC).", "HSE06 Fermi surface, in the DFT code (12 atoms): 103 s on 16 vCPUs (Intel Xeon).", "HSE06 Fermi surface after a search for lower electronic states, in the DFT code (12 atoms): 425 s on 16 vCPUs (AMD EPYC)."]}